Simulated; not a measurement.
{"formula": "Sc2RhZn", "space_group": "Pmma", "property": "Bader charges", "method": {"name": "r²SCAN, with Bader's analysis of the density", "program": "our DFT code", "known_error": "In our tests on over 100 crystals, our DFT code's and VASP's mean charges of an element differed by 0.01 e in the median, and by about 0.3 e at most, in perchlorates, where our DFT code's match a calculation with all the electrons."}, "notes": ["Sites are numbered by element in the order of the structure's list, and are given only where an element's atoms differ by 0.05 e or more.", "A Bader charge is not an oxidation state: in a salt it's usually smaller, and in an alloy it also counts how the atoms share the space.", "Our own script averages the atoms' charges, and gives any maximum of the density on a bond between two like atoms of a non-metal or metalloid to those atoms.", "Electrons between the atoms, as in an electride, count as an atom's unless the density has a maximum there."], "caution": "The crystal's structure or ground state is in some doubt; see the notes after the results.", "values": {"mean_charges_e": {"Sc": 1.52, "Rh": -1.81, "Zn": -1.22}, "charges_of_unlike_sites_e": {"Sc1": 1.55, "Sc2": 1.49}, "mean_basin_volumes_Å3": {"Sc": 11.1, "Rh": 25.1, "Zn": 22.5}}, "structure": {"cell": {"a": 4.626, "b": 3.289, "c": 9.183}, "sites": [["Sc", "2e", 0.25, 0, 0.1175], ["Sc", "2e", 0.25, 0, 0.6334], ["Rh", "2f", 0.25, 0.5, 0.8732], ["Zn", "2f", 0.25, 0.5, 0.374]], "relaxed_in": "r²SCAN", "starting_structure": "a guess, made by putting other elements into another crystal's structure, and relaxing or resizing it with learned potentials"}, "ground_state": {"method": "r²SCAN", "program": "our DFT code", "energy_above_hull_meV_per_atom": 10, "magnetic_order": "none"}, "notes_on_the_results": {"notes": ["The remaining notes are on the crystal's structure and ground state.", "Learned potentials relaxed some other structures of this formula and put them higher, and DFT didn't calculate them, so one may still be lower."]}, "run_times": {"this_property": ["Our DFT code, r²SCAN single point with Bader charges (8 atoms, 616 k-points): 32 s on 4 vCPUs (AMD EPYC)."]}}